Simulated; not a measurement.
{"formula": "Cs4AgSb2Cl12", "space_group": "R-3m", "property": "Bader charges", "method": {"name": "r²SCAN+rVV10, with Bader's analysis of the density", "program": "our DFT code", "known_error": "In our tests on over 100 crystals, our DFT code's and VASP's mean charges of an element differed by 0.01 e in the median, and by about 0.3 e at most, in perchlorates, where our DFT code's match a calculation with all the electrons."}, "notes": ["A Bader charge is not an oxidation state: in a salt it's usually smaller, and in an alloy it also counts how the atoms share the space.", "Our own script averages the atoms' charges, and gives any maximum of the density on a bond between two like atoms of a non-metal or metalloid to those atoms.", "Electrons between the atoms, as in an electride, count as an atom's unless the density has a maximum there.", "The values leave out spin–orbit coupling."], "caution": "The crystal's structure or ground state is in some doubt; see the notes after the results.", "values": {"mean_charges_e": {"Cs": 0.88, "Ag": 0.72, "Sb": 1.75, "Cl": -0.65}, "mean_basin_volumes_Å3": {"Cs": 37.2, "Ag": 16.9, "Sb": 17.0, "Cl": 31.2}}, "structure": {"cell": {"a": 7.41, "c": 36.246}, "sites": [["Cs", "6c", 0, 0, 0.1249], ["Cs", "6c", 0, 0, 0.3752], ["Ag", "3a", 0, 0, 0], ["Sb", "6c", 0, 0, 0.2473], ["Cl", "18h", 0.1617, 0.8383, 0.2083], ["Cl", "18h", 0.1647, 0.8353, 0.958]], "relaxed_in": "r²SCAN+rVV10", "starting_structure": "a guess, made by putting other elements into another crystal's structure, and relaxing or resizing it with learned potentials"}, "ground_state": {"method": "r²SCAN+rVV10", "program": "our DFT code", "energy_above_hull_meV_per_atom": 0, "magnetic_order": "none"}, "notes_on_the_results": {"notes": ["The remaining notes are on the crystal's structure and ground state.", "The ground state's Fermi level lies about 0.2 eV below a gap of about 2.4 eV, with 1 hole between them for every 19 atoms.", "In our runs, under 1% of the halogen-rich crystals that began from a measured structure were metals without moments. So the real crystal may distort, split its valences or take moments, and have a gap, though HSE06 seldom opened one in such a metal's own structure."]}, "run_times": {"this_property": ["Our DFT code, r²SCAN+rVV10 single point with Bader charges (19 atoms, 196 k-points): 41 s on 16 vCPUs (AMD EPYC)."]}}